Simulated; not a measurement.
{"series": "Wet etching by water, helped by NH₃, with 3 further water molecules: SiF₃ bound to N", "what_changes": "the group that leaves", "about": "These values are gathered from the members' own records, and the series may have further members that aren't given here. A pair of members is compared in the methods that have both. The methods disagree on it if two put it in opposite orders, each by more than any stated margin, and it's otherwise too close to tell if one is within that margin. Signs are counted likewise. A percentage is null where the mean size is within the margin. Agreement between methods doesn't show that they're right.", "quantities": [{"quantity": "the free-energy barrier at 25 °C, in kJ/mol, as the largest rise from the separate reactants, their complex or an intermediate", "methods_and_checks": ["Each cluster is a free molecule, whose name gives the bond that breaks after a dash, or as atoms 1 and 2 of its SMILES, and one step's rate isn't a film's etch rate. The functionals' values are def2-TZVPD single points by PySCF 2.15.1, in SMD water unless another continuum is named, on B3LYP-D4's structures, which a learned potential proposed, and with B3LYP-D4's vibrations. Any CCSD(T) is Psi4 1.11's DLPNO, with MP2's correction to the basis limit and ωB97M-V's solvation. The separate reactants are the cluster alone, and the etchant with its waters, each at 1 mol/L but for water, which is pure. Every method's barrier is along the path whose top is the lowest found by ωB97M-V, though it may start from a minimum beside that path, and every method's highest free energy is on that same path, which needn't be the lowest by the other methods. These calculations missed their check against measurements. ωB97M-V's barriers are 13 kJ/mol (17%) off on average for molecules in water, and order 49 of 53 clearly different pairs rightly, but its differences are about as far off as the measured ones are large. Against films' etch rates it's 27 kJ/mol (30%) off for Si, Ge and their compounds, and 44 (54%) too low for metals' oxides. It orders only 24 of 35 clear pairs of films rightly, and wrongly makes nitride faster than silica in dilute HF, and Ge slower than Si in H₂O₂.", "Water's own path also runs in such a bath, so a barrier above water's doesn't mean that this etchant slows the step."], "members": [{"member": "SiF₃–NHSiH₃", "note": "Associative. Its record lists a doubt.", "ωB97M-V": 33.7, "PBE0-D3(BJ)": 28.3, "r²SCAN-D4": 25.8, "LC-ωPBE-D3(BJ)": 31.2, "ωB97M-V in C-PCM": 33.3}, {"member": "SiF₃–N(SiH₃)₂", "note": "Associative.", "ωB97M-V": 58.1, "PBE0-D3(BJ)": 50.1, "r²SCAN-D4": 45.9, "LC-ωPBE-D3(BJ)": 54.3, "ωB97M-V in C-PCM": 56.2}], "agreement": {"margin": 4.0, "all methods": {"on_each_member's_sign": {"agree": 2, "disagree": 0}, "on_each_pair's_order": {"agree": 1, "disagree": 0}}, "PBE0-D3(BJ) against ωB97M-V": {"on_each_member's_sign": {"agree": 2, "disagree": 0}, "on_each_pair's_order": {"agree": 1, "disagree": 0}, "mean_difference": -6.7, "mean_absolute_difference_as_percent_of_the_mean_size": 14.6, "mean_absolute_difference_in_changes_between_members_as_percent_of_their_mean_size": 10.7}, "r²SCAN-D4 against ωB97M-V": {"on_each_member's_sign": {"agree": 2, "disagree": 0}, "on_each_pair's_order": {"agree": 1, "disagree": 0}, "mean_difference": -10.1, "mean_absolute_difference_as_percent_of_the_mean_size": 21.9, "mean_absolute_difference_in_changes_between_members_as_percent_of_their_mean_size": 17.6}, "LC-ωPBE-D3(BJ) against ωB97M-V": {"on_each_member's_sign": {"agree": 2, "disagree": 0}, "on_each_pair's_order": {"agree": 1, "disagree": 0}, "mean_difference": -3.15, "mean_absolute_difference_as_percent_of_the_mean_size": 6.9, "mean_absolute_difference_in_changes_between_members_as_percent_of_their_mean_size": 5.3}, "ωB97M-V in C-PCM against ωB97M-V": {"on_each_member's_sign": {"agree": 2, "disagree": 0}, "on_each_pair's_order": {"agree": 1, "disagree": 0}, "mean_difference": -1.15, "mean_absolute_difference_as_percent_of_the_mean_size": 2.5, "mean_absolute_difference_in_changes_between_members_as_percent_of_their_mean_size": 6.1}}}, {"quantity": "the path's highest free energy above the separate reactants at 25 °C, in kJ/mol", "methods_and_checks": ["Each cluster is a free molecule, whose name gives the bond that breaks after a dash, or as atoms 1 and 2 of its SMILES, and one step's rate isn't a film's etch rate. The functionals' values are def2-TZVPD single points by PySCF 2.15.1, in SMD water unless another continuum is named, on B3LYP-D4's structures, which a learned potential proposed, and with B3LYP-D4's vibrations. Any CCSD(T) is Psi4 1.11's DLPNO, with MP2's correction to the basis limit and ωB97M-V's solvation. The separate reactants are the cluster alone, and the etchant with its waters, each at 1 mol/L but for water, which is pure. Every method's barrier is along the path whose top is the lowest found by ωB97M-V, though it may start from a minimum beside that path, and every method's highest free energy is on that same path, which needn't be the lowest by the other methods. These calculations missed their check against measurements. ωB97M-V's barriers are 13 kJ/mol (17%) off on average for molecules in water, and order 49 of 53 clearly different pairs rightly, but its differences are about as far off as the measured ones are large. Against films' etch rates it's 27 kJ/mol (30%) off for Si, Ge and their compounds, and 44 (54%) too low for metals' oxides. It orders only 24 of 35 clear pairs of films rightly, and wrongly makes nitride faster than silica in dilute HF, and Ge slower than Si in H₂O₂.", "Water's own path also runs in such a bath, so a barrier above water's doesn't mean that this etchant slows the step."], "members": [{"member": "SiF₃–NHSiH₃", "ωB97M-V": 26.6, "PBE0-D3(BJ)": 28.3, "r²SCAN-D4": 24.4, "LC-ωPBE-D3(BJ)": 28.6, "ωB97M-V in C-PCM": 33.3}, {"member": "SiF₃–N(SiH₃)₂", "ωB97M-V": 33.0, "PBE0-D3(BJ)": 36.9, "r²SCAN-D4": 30.9, "LC-ωPBE-D3(BJ)": 36.3, "ωB97M-V in C-PCM": 37.3}], "agreement": {"margin": 4.0, "all methods": {"on_each_member's_sign": {"agree": 2, "disagree": 0}, "on_each_pair's_order": {"agree": 0, "disagree": 0, "too_close_to_tell": 1}}, "PBE0-D3(BJ) against ωB97M-V": {"on_each_member's_sign": {"agree": 2, "disagree": 0}, "on_each_pair's_order": {"agree": 1, "disagree": 0}, "mean_difference": 2.8, "mean_absolute_difference_as_percent_of_the_mean_size": 9.4, "mean_absolute_difference_in_changes_between_members_as_percent_of_their_mean_size": 34.4}, "r²SCAN-D4 against ωB97M-V": {"on_each_member's_sign": {"agree": 2, "disagree": 0}, "on_each_pair's_order": {"agree": 1, "disagree": 0}, "mean_difference": -2.15, "mean_absolute_difference_as_percent_of_the_mean_size": 7.2, "mean_absolute_difference_in_changes_between_members_as_percent_of_their_mean_size": 1.6}, "LC-ωPBE-D3(BJ) against ωB97M-V": {"on_each_member's_sign": {"agree": 2, "disagree": 0}, "on_each_pair's_order": {"agree": 1, "disagree": 0}, "mean_difference": 2.65, "mean_absolute_difference_as_percent_of_the_mean_size": 8.9, "mean_absolute_difference_in_changes_between_members_as_percent_of_their_mean_size": 20.3}, "ωB97M-V in C-PCM against ωB97M-V": {"on_each_member's_sign": {"agree": 2, "disagree": 0}, "on_each_pair's_order": {"agree": 0, "disagree": 0, "too_close_to_tell": 1}, "mean_difference": 5.5, "mean_absolute_difference_as_percent_of_the_mean_size": 18.5, "mean_absolute_difference_in_changes_between_members_as_percent_of_their_mean_size": 37.5}}}]}